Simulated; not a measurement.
{"series": "Single impacts of an atom at 5 eV on Si(100)-(2×1), with one Cl on each dimer atom, along the normal, aimed at point 1 of an evenly scattered sequence", "what_changes": "the projectile", "about": "These values are gathered from the members' own records, and the series may have further members that aren't given here. A pair of members is compared in the methods that have both. The methods disagree on it if two put it in opposite orders, each by more than any stated margin, and it's otherwise too close to tell if one is within that margin. Signs are counted likewise. A percentage is null where the mean size is within the margin. Agreement between methods doesn't show that they're right.", "quantities": [{"quantity": "the share of its energy that the projectile takes away, in %", "methods_and_checks": ["Each value is from one trajectory of a neutral atom into a slab at rest, by Born–Oppenheimer dynamics in VASP in the functional that is named. It hasn't been checked against measurements. The periodic cells are small, which can change what leaves and the damage. Such cells were tested against much larger ones with Ar, on a learned potential. Where either cell lost an atom off its top, both lost as many in about 70%. The counts of broken bonds differed by 28% of their mean. Bonds are judged by distance."], "members": [{"member": "H", "note": "In r²SCAN: The H is reflected, and keeps 4.11 eV (82.3% of its energy). Nothing else leaves within 101 fs. No bond is left broken or new.", "r²SCAN": 82.3}, {"member": "F", "note": "In r²SCAN: The F stays, and once relaxed lies 1.4 Å beneath the host's top, bonded to 2 Si (1.77 to 1.80 Å). Nothing leaves within 296 fs. Once relaxed, atoms of the slab that have moved by over 1 Å: none. The furthest move is 0.60 Å. Bonds between its remaining atoms that are broken: 1 Si–Si. New ones: none. Its own record lists a doubt.", "r²SCAN": 0.0}, {"member": "Cl", "note": "In r²SCAN: The Cl stays, and once relaxed lies 0.9 Å above the host's top, bonded to 1 Si (2.13 Å). Nothing leaves within 312 fs. Once relaxed, atoms of the slab that have moved by over 1 Å: none. The furthest move is 0.69 Å. Bonds between its remaining atoms that are broken: 1 Si–Si. New ones: none.", "r²SCAN": 0.0}]}, {"quantity": "the projectile's greatest depth beneath the host's highest atom, in Å", "methods_and_checks": ["Each value is from one trajectory of a neutral atom into a slab at rest, by Born–Oppenheimer dynamics in VASP in the functional that is named. It hasn't been checked against measurements."], "members": [{"member": "H", "r²SCAN": 1.46}, {"member": "F", "note": "Its own record lists a doubt.", "r²SCAN": 1.24}, {"member": "Cl", "r²SCAN": 1.48}]}, {"quantity": "the greatest kinetic energy of any of the slab's atoms, in eV", "methods_and_checks": ["Each value is from one trajectory of a neutral atom into a slab at rest, by Born–Oppenheimer dynamics in VASP in the functional that is named. It hasn't been checked against measurements."], "members": [{"member": "H", "r²SCAN": 0.71}, {"member": "F", "note": "Its own record lists a doubt.", "r²SCAN": 4.6}, {"member": "Cl", "r²SCAN": 0.77}]}, {"quantity": "the potential energy at the step with the greatest force on the projectile, in eV", "methods_and_checks": ["Single points in VASP on structures from one r²SCAN trajectory for each member, counted from the slab at rest and the projectile far away. All the methods share those structures, and what an impact leaves is partly chance, so their agreement doesn't make a jump between members a trend. No such energy has been checked against a measurement."], "members": [{"member": "H", "r²SCAN": 4.77, "r²SCAN+rVV10": 4.75, "PBEsol": 4.59, "RPBE": 4.94}, {"member": "F", "note": "Its own record lists a doubt.", "r²SCAN": 2.21, "r²SCAN+rVV10": 2.12, "PBEsol": 1.46, "RPBE": 2.63}, {"member": "Cl", "r²SCAN": 2.38, "r²SCAN+rVV10": 2.16, "PBEsol": 1.53, "RPBE": 2.92}], "agreement": {"margin": 0.2, "all methods": {"on_each_member's_sign": {"agree": 3, "disagree": 0}, "on_each_pair's_order": {"agree": 2, "disagree": 0, "too_close_to_tell": 1}}, "r²SCAN+rVV10 against r²SCAN": {"on_each_member's_sign": {"agree": 3, "disagree": 0}, "on_each_pair's_order": {"agree": 2, "disagree": 0, "too_close_to_tell": 1}, "mean_difference": -0.11, "mean_absolute_difference_as_percent_of_the_mean_size": 3.5, "mean_absolute_difference_in_changes_between_members_as_percent_of_their_mean_size": 7.8}, "PBEsol against r²SCAN": {"on_each_member's_sign": {"agree": 3, "disagree": 0}, "on_each_pair's_order": {"agree": 2, "disagree": 0, "too_close_to_tell": 1}, "mean_difference": -0.593, "mean_absolute_difference_as_percent_of_the_mean_size": 19.0, "mean_absolute_difference_in_changes_between_members_as_percent_of_their_mean_size": 26.2}, "RPBE against r²SCAN": {"on_each_member's_sign": {"agree": 3, "disagree": 0}, "on_each_pair's_order": {"agree": 2, "disagree": 0, "too_close_to_tell": 1}, "mean_difference": 0.377, "mean_absolute_difference_as_percent_of_the_mean_size": 12.1, "mean_absolute_difference_in_changes_between_members_as_percent_of_their_mean_size": 14.5}}}]}